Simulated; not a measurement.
{"material": "Fm-3m BaF₂(111) on Fm-3m Mg₂Si(111)", "family": "junctions of semiconductors and insulators", "design": {"substrate": "Mg2Si", "film": "BaF2", "fit": 1}, "method": "One abrupt interface between two stoichiometric slabs in vacuum, at 0 K, with the film strained to the substrate. Indices are on the axes of each space group's standard setting. Each crystal was relaxed beforehand in r²SCAN+rVV10 in VASP. The learned potential PET-MAD ranked its faces and endings, and with D3 chose the arrangement, and but for magnetic metals and some other magnets set the film's thinning and inner displacements and each slab's far face, which DFT holds as they are. r²SCAN+rVV10 in our DFT code (PAW, 480 eV, dipole correction) relaxed up to 6 Å on each side of the interface, and the same atoms of each slab alone, for up to three pairs of endings. The values are those of the pair with the highest work of separation less the cost of its two cuts, which is the potential's less what the bare slabs gain in DFT. Band edges are those of the unstrained bulk crystals in HSE06, plus any spin–orbit shift from r²SCAN in VASP, lined up by the atoms' potentials in each slab's middle, and followed to the interface along any field there.", "check_against_measurements": {"summary": "The valence offsets were compared with published measurements on 103 pairs, whatever face was measured, and the conduction offsets on 40, many of them derived from measured gaps. They were 0.91 and 0.93 eV off (root mean square). Half of the valence offsets were within 0.38 eV, but 19 missed by over 1 eV, and the worst by 3.9 eV. Sorted afterwards, those with a face that is said to be made neutral by a partly filled plane, or with a warning of a field, did no better than predicting no change, and those with a gap of over 6 eV were about 1.2 eV off. The work and the dipole are unchecked. About a fifth of the library was added after this comparison: most of its magnets, ordered alloys and semimetals, every crystal of over 24 atoms, and those with Pr, Nd or a noble gas.", "properties": {"valence offset": {"bar": "missed, with a mean error in a change of 0.92 eV, against a bar of 0.35 and 1.76 for predicting no change", "least_change_taken_as_resolved": "0.95 eV"}, "conduction offset": {"bar": "missed, with a mean error in a change of 0.70 eV, against a bar of 0.35 and 1.42 for predicting no change", "least_change_taken_as_resolved": "0.95 eV"}}}, "known_limit": "Our DFT code often warns that a k-mesh, which is shifted off Γ, lacks the crystal's symmetry. For 107 bulk crystals with that warning, the HSE06 gaps were within 0.1 eV of VASP's. Its effect on the slabs is untested.", "warnings": ["Nothing tests how far the two crystals would react in time, or whether this interface could be grown. Other faces, endings or oxygen contents can give very different values."], "substrate": {"formula": "Mg2Si", "space_group": "Fm-3m", "lattice_lengths_A": [6.322, 6.322, 6.322], "face": "(111)", "cells_in_the_ending": 1, "outer_planes_before_relaxing": "Mg, Si at 0.9 Å, Mg at 1.8 Å", "on_the_relaxed_bare_face": "each element's outermost atom lies at a depth of 0.0 Å for Mg and 0.7 Å for Si", "hse06_gap_eV": 0.54, "r2scan_rvv10_gap_without_spin_orbit_coupling_eV": 0.4, "spin_orbit_coupling_included": false, "bare_ionisation_energy_eV": 3.44, "bare_electron_affinity_eV": 2.9}, "film": {"formula": "BaF2", "space_group": "Fm-3m", "lattice_lengths_A": [6.155, 6.155, 6.155], "face": "(111)", "cells_in_the_ending": 1, "outer_planes_before_relaxing": "F, Ba at 0.9 Å, F at 1.8 Å", "on_the_relaxed_bare_face": "each element's outermost atom lies at a depth of 0.0 Å for F and 0.7 Å for Ba", "note": "The lattice lengths are the unstrained crystal's, and the bare levels the strained film's.", "hse06_gap_eV": 8.84, "r2scan_rvv10_gap_without_spin_orbit_coupling_eV": 7.31, "spin_orbit_coupling_included": true, "bare_ionisation_energy_eV": 8.76, "bare_electron_affinity_eV": -0.07}, "fit": "1 cell of BaF₂(111) on 1 of Mg₂Si(111), with [1-10] along [10-1], in 17.3 Å² and 39 atoms; the film is strained by +2.7% and +2.7% in the plane and −2.2% along its normal", "values": {"valence_offset_eV": -7.1, "conduction_offset_eV": 1.2, "work_of_separation_J_per_m2": 1.18, "shortest_distance_across_A": 1.97, "interface_dipole_eV": -1.77, "alignment": "straddling (type I), with the lower conduction edge in Mg₂Si and the higher valence edge in Mg₂Si"}, "standard_errors": {}, "definitions": {"valence_offset_eV": "The film's valence edge less the substrate's.", "conduction_offset_eV": "The film's conduction edge less the substrate's.", "work_of_separation_J_per_m2": "The energy to part the interface into two relaxed slabs, with the film still strained.", "shortest_distance_across_A": "The shortest distance between an atom of the substrate and one of the film.", "interface_dipole_eV": "How far joining raises the film's levels against the substrate's, from where a common vacuum level puts them."}, "search": ["the learned potential PET-MAD, with D3's dispersion, relaxed 32 placings, and has a work of separation of 1.48 J/m² for this one", "Mg₂Si ends, before relaxing and in one cell of its face, in Mg, Si at 0.9 Å, Mg at 1.8 Å", "BaF₂ ends, before relaxing and in one cell of its face, in F, Ba at 0.9 Å, F at 1.8 Å"], "other_endings": [], "bonding": "shortest distance across 1.97 Å (F–Mg, the film's atom first); contacts within 1.17 times their covalent radii and 0.7 Å of both atoms' shortest: F–Mg 5.8 per nm² at 1.97 Å, Ba–Si 5.8 per nm² at 3.55 Å", "structure": {"cell_A": [[4.47, 0.0, 0.0], [-2.235, 3.871, 0.0], [0.0, 0.0, 57.6]], "symbols": "Mg Si Mg Mg Si Mg Mg Si Mg Mg Si Mg Mg Si Mg Mg Si Mg Mg Si Mg F Ba F F Ba F F Ba F F Ba F F Ba F F Ba F", "substrate_atoms": 21, "positions_from_the_learned_potential_A": [[0.0, 2.58, 6.62], [0.0, 0.0, 7.3], [2.24, 1.29, 8.29], [0.0, 0.0, 10.07], [2.24, 1.29, 11.0], [-0.0, 2.58, 11.9], [2.24, 1.29, 13.72], [0.0, 2.58, 14.63], [0.0, 0.0, 15.55], [0.0, 2.58, 17.37], [0.0, 0.0, 18.28], [2.24, 1.29, 19.2], [0.0, 0.0, 21.02], [2.24, 1.29, 21.93], [0.0, 2.58, 22.85], [2.24, 1.29, 24.67], [-0.0, 2.58, 25.55], [-0.0, 0.0, 26.51], [-0.0, 2.58, 28.29], [4.47, 0.0, 29.22], [2.23, 1.29, 30.03], [0.01, 0.01, 50.98], [2.24, 1.3, 50.24], [0.0, 2.59, 49.39], [2.24, 1.3, 47.63], [-0.0, 2.59, 46.77], [0.0, 0.01, 45.92], [0.0, 2.59, 44.12], [0.0, 0.01, 43.28], [2.24, 1.3, 42.45], [0.0, 0.01, 40.64], [2.24, 1.3, 39.81], [0.0, 2.59, 38.97], [2.24, 1.3, 37.17], [0.0, 2.59, 36.39], [0.0, 0.01, 35.46], [0.0, 2.59, 33.64], [0.0, 0.0, 32.88], [2.24, 1.29, 31.97]], "relaxed_positions_A": [[0.0, 2.58, 6.62], [0.0, 0.0, 7.3], [2.24, 1.29, 8.29], [0.0, 0.0, 10.07], [2.24, 1.29, 11.0], [0.0, 2.58, 11.9], [2.24, 1.29, 13.72], [0.0, 2.58, 14.63], [0.0, 0.0, 15.55], [0.0, 2.58, 17.37], [0.0, 0.0, 18.28], [2.24, 1.29, 19.2], [0.0, 0.0, 21.02], [2.24, 1.29, 21.93], [0.0, 2.58, 22.85], [2.24, 1.29, 24.67], [-0.0, 2.58, 25.58], [-0.0, 0.0, 26.51], [-0.0, 2.58, 28.32], [4.47, 0.0, 29.27], [2.23, 1.29, 30.05], [-0.0, 0.0, 50.95], [2.23, 1.29, 50.21], [-0.0, 2.58, 49.36], [2.23, 1.3, 47.6], [-0.01, 2.59, 46.74], [-0.0, 0.01, 45.89], [-0.0, 2.59, 44.09], [-0.0, 0.01, 43.25], [2.23, 1.3, 42.42], [-0.0, 0.01, 40.62], [2.23, 1.3, 39.78], [-0.0, 2.59, 38.94], [2.23, 1.3, 37.14], [-0.0, 2.59, 36.31], [-0.0, 0.01, 35.47], [-0.0, 2.59, 33.66], [-0.0, 0.0, 32.83], [2.23, 1.3, 32.02]], "largest_force_eV_per_A": 0.071}, "run_times": ["structure search with the learned potential PET-MAD and D3 (39 atoms): 104 s on 16 vCPUs (AMD EPYC).", "r²SCAN+rVV10 potentials and edges of a bulk crystal in our DFT code, 2 runs (3 atoms): 5 to 10 s each on 16 vCPUs (AMD EPYC).", "HSE06 band edges of a bulk crystal in our DFT code, 2 runs (3 atoms): 6 to 7 s each on 16 vCPUs (AMD EPYC).", "r²SCAN+rVV10 relaxation of a slab in our DFT code (39 atoms): 575 s on 16 vCPUs (Intel Xeon).", "r²SCAN+rVV10 single point of a slab in our DFT code, 3 runs (18 to 39 atoms): 13 to 30 s each on 16 vCPUs (AMD EPYC).", "r²SCAN+rVV10 relaxation of a slab in our DFT code, 2 runs (18 to 21 atoms): 14 to 36 s each on 16 vCPUs (AMD EPYC, Intel Xeon)."]}